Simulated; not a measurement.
{"material": "amorphous Si₇₁Sc₂₉ oxynitride with 18% N", "family": "silicate, aluminate and oxynitride glasses", "design": {"Al": 0, "Mg": 0, "Sr": 0, "La": 0, "Y": 0, "Sc": 29, "Ta": 0, "Ti": 0, "nitrogen": 18}, "nominal_atomic_percent": {"Si": 26.28, "Sc": 10.73, "O": 51.65, "N": 11.34}, "method": "One small cell of this glass, which a learned potential quenched from the melt. r²SCAN in the DFT code relaxed the atoms without spin, in a cell whose volume the potential had set, and HSE06 was run on the result. A gap lies between a cell's highest filled and lowest empty levels at Γ, so tail and defect states count. The formation energy is from the elements' crystals and O₂ and N₂ molecules, with no correction. The quench is many orders of magnitude faster than any real melt's, and the glass has no hydrogen or pores, so a deposited film may be denser or lighter. This composition may crystallise, unmix or lose nitrogen when it is really melted.", "check_against_measurements": "None of these values has been checked against measurements.", "atoms_in_the_cell": {"N": 9, "O": 42, "Sc": 9, "Si": 21}, "shows_crystalline_order": false, "formation_energy_ev_per_atom": -2.746, "r2scan_gap_ev": 2.885, "hse06_gap_ev": 3.992, "relaxation": {"converged": true, "steps": 8, "energy_change_ev": -0.115, "largest_force_left_ev_per_angstrom": 0.019}, "structure_from_the_learned_potential": {"cubic_cell_side_angstrom": 10.203, "positions_angstrom": {"N": [[3.025, 4.529, 5.162], [2.483, 4.072, 2.581], [7.9, 5.84, 7.548], [8.047, 5.732, 4.57], [9.478, 1.89, 1.387], [1.062, 7.836, 0.864], [7.212, 1.636, 3.099], [7.13, 2.923, 0.503], [7.89, 9.296, 8.247]], "O": [[0.71, 5.535, 4.094], [5.445, 6.482, 8.753], [3.721, 4.232, 7.536], [2.902, 0.187, 10.005], [2.684, 7.678, 8.951], [8.055, 9.466, 3.797], [0.495, 8.82, 8.432], [5.413, 1.869, 5.05], [7.291, 1.716, 8.145], [9.397, 7.328, 2.927], [1.773, 4.938, 10.01], [3.918, 6.638, 6.745], [5.065, 8.591, 4.257], [4.369, 2.08, 2.754], [5.029, 1.689, 9.354], [9.787, 1.289, 4.042], [5.773, 5.041, 5.855], [7.243, 5.597, 0.058], [2.635, 1.918, 4.793], [4.046, 8.162, 1.762], [2.833, 9.44, 3.589], [9.419, 4.265, 9.877], [2.702, 1.615, 7.986], [0.257, 9.696, 2.256], [6.415, 6.502, 2.619], [4.07, 5.32, 0.558], [6.133, 3.98, 8.547], [0.241, 6.402, 8.731], [3.014, 2.817, 0.262], [6.699, 7.514, 6.003], [0.837, 3.976, 7.689], [8.08, 0.805, 5.889], [8.618, 8.364, 0.613], [6.067, 4.024, 3.381], [1.807, 1.416, 2.397], [9.753, 7.416, 5.654], [7.298, 0.367, 0.589], [6.074, 8.478, 10.041], [8.368, 4.693, 2.164], [3.456, 9.294, 6.644], [5.793, 10.07, 6.749], [3.065, 6.699, 3.643]], "Sc": [[3.511, 5.836, 8.752], [6.966, 7.95, 4.016], [2.279, 3.116, 6.553], [2.286, 9.713, 8.077], [9.089, 7.708, 7.499], [2.33, 9.492, 1.564], [5.439, 6.919, 0.823], [5.171, 8.204, 7.267], [4.194, 0.273, 5.189]], "Si": [[5.774, 2.421, 3.595], [7.268, 0.362, 7.247], [2.824, 2.432, 3.235], [9.854, 8.271, 1.667], [8.123, 4.288, 0.62], [4.173, 5.133, 6.19], [7.846, 1.643, 1.44], [3.77, 8.129, 3.38], [0.449, 4.762, 9.008], [7.492, 9.221, 9.928], [2.313, 5.261, 3.856], [6.403, 2.527, 9.207], [6.74, 5.462, 8.693], [1.109, 7.647, 9.431], [3.439, 1.65, 9.465], [8.225, 0.792, 4.266], [0.166, 1.147, 2.514], [2.852, 4.28, 0.921], [7.145, 5.913, 6.053], [9.653, 6.502, 4.343], [7.192, 5.148, 3.179]]}}, "structure_relaxed_by_dft": {"cubic_cell_side_angstrom": 10.203, "positions_angstrom": {"N": [[3.012, 4.565, 5.192], [2.484, 4.063, 2.6], [7.915, 5.865, 7.542], [8.032, 5.744, 4.551], [9.478, 1.882, 1.365], [1.089, 7.833, 0.889], [7.218, 1.639, 3.093], [7.121, 2.92, 0.485], [7.833, 9.254, 8.226]], "O": [[0.71, 5.559, 4.099], [5.455, 6.471, 8.773], [3.74, 4.226, 7.537], [2.928, 0.201, 10.004], [2.69, 7.683, 8.964], [8.014, 9.459, 3.77], [0.499, 8.826, 8.46], [5.417, 1.855, 5.066], [7.288, 1.69, 8.135], [9.392, 7.342, 2.922], [1.779, 4.962, 10.013], [3.941, 6.643, 6.775], [5.048, 8.599, 4.245], [4.364, 2.052, 2.767], [5.011, 1.721, 9.307], [9.785, 1.259, 4.03], [5.787, 5.02, 5.881], [7.276, 5.595, 0.048], [2.631, 1.937, 4.8], [4.043, 8.16, 1.755], [2.81, 9.403, 3.59], [9.443, 4.243, 9.897], [2.664, 1.626, 7.994], [0.271, 9.7, 2.241], [6.396, 6.481, 2.607], [4.062, 5.31, 0.564], [6.184, 3.983, 8.509], [0.237, 6.417, 8.751], [2.996, 2.827, 0.275], [6.671, 7.496, 5.987], [0.843, 4.023, 7.691], [8.093, 0.775, 5.879], [8.65, 8.383, 0.588], [6.032, 4.013, 3.408], [1.805, 1.414, 2.39], [9.713, 7.448, 5.637], [7.296, 0.38, 0.559], [6.089, 8.469, 10.099], [8.35, 4.654, 2.173], [3.464, 9.316, 6.695], [5.793, 10.053, 6.715], [3.09, 6.677, 3.617]], "Sc": [[3.515, 5.826, 8.747], [6.945, 7.945, 4.017], [2.262, 3.149, 6.56], [2.269, 9.741, 8.095], [9.112, 7.713, 7.494], [2.342, 9.503, 1.571], [5.434, 6.915, 0.828], [5.212, 8.208, 7.293], [4.206, 0.265, 5.197]], "Si": [[5.778, 2.397, 3.605], [7.264, 0.35, 7.224], [2.826, 2.417, 3.237], [9.865, 8.282, 1.664], [8.131, 4.272, 0.621], [4.188, 5.142, 6.203], [7.849, 1.647, 1.426], [3.767, 8.117, 3.366], [0.451, 4.782, 9.022], [7.501, 9.224, 9.928], [2.312, 5.269, 3.867], [6.407, 2.53, 9.183], [6.767, 5.469, 8.688], [1.123, 7.651, 9.451], [3.423, 1.671, 9.459], [8.227, 0.775, 4.254], [0.157, 1.149, 2.501], [2.836, 4.292, 0.933], [7.147, 5.906, 6.048], [9.633, 6.516, 4.329], [7.167, 5.127, 3.173]]}}, "run_times": ["a learned potential's quench at 7 K/ps in LAMMPS, 4 melts to a run, 4 runs (397 to 400 atoms): 3,496 to 4,926 s each on 4 vCPUs (AMD EPYC).", "a learned potential's quench of 6 small cells in LAMMPS (81 atoms): 208 s on 4 vCPUs (Intel Xeon).", "r²SCAN relaxation, 6 runs (81 atoms): 26 to 90 s each on 16 vCPUs (AMD EPYC, Intel Xeon).", "r²SCAN single point, 6 runs (81 atoms): 6 to 15 s each on 16 vCPUs (AMD EPYC, Intel Xeon).", "HSE06 single point, 6 runs (81 atoms): 12 to 22 s each on 16 vCPUs (AMD EPYC, Intel Xeon)."]}